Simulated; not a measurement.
{"series": "Paramagnetic defects on a site of O in rock-salt MgO, at the charge +3", "what_changes": "what is there (a small v is a vacancy)", "about": "These values are gathered from the members' own records, and the series may have further members that aren't given here. A pair of members is compared in the methods that have both. The methods disagree on it if two put it in opposite orders, each by more than any stated margin, and it's otherwise too close to tell if one is within that margin. Signs are counted likewise. A percentage is null where the mean size is within the margin. Agreement between methods doesn't show that they're right.", "quantities": [{"quantity": "the principal hyperfine coupling of ²⁵Mg, for the shell and along the axis where it's largest in HSE06, in MHz", "methods_and_checks": ["These are calculated by DFT in VASP, in HSE06, a dielectric-dependent PBE0, r²SCAN and PBEsol, all at HSE06's static structure, with no spin–orbit coupling. Even in the hybrids, a small isotropic part can be off by tens of per cent or more for that reason, as each record's tests on radicals show. Each cell has one k-point. For the same spin density a coupling goes as 1/S. Against measured couplings, HSE06's median error in size was 7% for nuclei other than transition-metal guests' own, which passed our check, and 39% for those, which missed it: d³ and d⁵ ions were too small, and the d⁷ and d⁸ ions of Co, Ni and Cu too large."], "members": [{"member": "C_O, S = 1/2", "note": "never the lowest charge", "HSE06": -34.9, "DD-PBE0": -35.2, "r²SCAN": -33.6, "PBEsol": -34.3}, {"member": "S_O, S = 1/2", "note": "never the lowest charge", "HSE06": 3.49, "DD-PBE0": 4.01, "r²SCAN": 2.27, "PBEsol": 1.75}], "agreement": {"margin": 1.0, "all methods": {"on_each_member's_sign": {"agree": 2, "disagree": 0}, "on_each_pair's_order": {"agree": 1, "disagree": 0}}, "DD-PBE0 against HSE06": {"on_each_member's_sign": {"agree": 2, "disagree": 0}, "on_each_pair's_order": {"agree": 1, "disagree": 0}, "mean_difference": 0.11, "mean_absolute_difference_as_percent_of_the_mean_size": 2.1, "mean_absolute_difference_in_changes_between_members_as_percent_of_their_mean_size": 2.1}, "r²SCAN against HSE06": {"on_each_member's_sign": {"agree": 2, "disagree": 0}, "on_each_pair's_order": {"agree": 1, "disagree": 0}, "mean_difference": 0.04, "mean_absolute_difference_as_percent_of_the_mean_size": 6.6, "mean_absolute_difference_in_changes_between_members_as_percent_of_their_mean_size": 6.6}, "PBEsol against HSE06": {"on_each_member's_sign": {"agree": 2, "disagree": 0}, "on_each_pair's_order": {"agree": 1, "disagree": 0}, "mean_difference": -0.57, "mean_absolute_difference_as_percent_of_the_mean_size": 6.1, "mean_absolute_difference_in_changes_between_members_as_percent_of_their_mean_size": 6.1}}}, {"quantity": "the principal hyperfine coupling of ¹⁷O, for the shell and along the axis where it's largest in HSE06, in MHz", "methods_and_checks": ["These are calculated by DFT in VASP, in HSE06, a dielectric-dependent PBE0, r²SCAN and PBEsol, all at HSE06's static structure, with no spin–orbit coupling. Even in the hybrids, a small isotropic part can be off by tens of per cent or more for that reason, as each record's tests on radicals show. Each cell has one k-point. For the same spin density a coupling goes as 1/S. Against measured couplings, HSE06's median error in size was 7% for nuclei other than transition-metal guests' own, which passed our check, and 39% for those, which missed it: d³ and d⁵ ions were too small, and the d⁷ and d⁸ ions of Co, Ni and Cu too large."], "members": [{"member": "C_O, S = 1/2", "note": "never the lowest charge", "HSE06": -50.8, "DD-PBE0": -52.9, "r²SCAN": -58.8, "PBEsol": -41.7}, {"member": "S_O, S = 1/2", "note": "never the lowest charge", "HSE06": -161.0, "DD-PBE0": -181.0, "r²SCAN": -149.0, "PBEsol": -101.0}], "agreement": {"margin": 1.0, "all methods": {"on_each_member's_sign": {"agree": 2, "disagree": 0}, "on_each_pair's_order": {"agree": 1, "disagree": 0}}, "DD-PBE0 against HSE06": {"on_each_member's_sign": {"agree": 2, "disagree": 0}, "on_each_pair's_order": {"agree": 1, "disagree": 0}, "mean_difference": -11.1, "mean_absolute_difference_as_percent_of_the_mean_size": 10.4, "mean_absolute_difference_in_changes_between_members_as_percent_of_their_mean_size": 16.2}, "r²SCAN against HSE06": {"on_each_member's_sign": {"agree": 2, "disagree": 0}, "on_each_pair's_order": {"agree": 1, "disagree": 0}, "mean_difference": 2.0, "mean_absolute_difference_as_percent_of_the_mean_size": 9.4, "mean_absolute_difference_in_changes_between_members_as_percent_of_their_mean_size": 18.1}, "PBEsol against HSE06": {"on_each_member's_sign": {"agree": 2, "disagree": 0}, "on_each_pair's_order": {"agree": 1, "disagree": 0}, "mean_difference": 34.5, "mean_absolute_difference_as_percent_of_the_mean_size": 32.6, "mean_absolute_difference_in_changes_between_members_as_percent_of_their_mean_size": 46.2}}}]}